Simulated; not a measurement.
{"formula": "CaLaF5", "space_group": "C2/c", "property": "orbital make-up of the electronic states", "method": {"name": "r²SCAN, with Löwdin's projections of the states", "program": "our DFT code", "known_error": "In our tests on 61 crystals, our DFT code and VASP agreed within 0.05 eV on a centre and 1 point on a share nine times in ten, but another choice of orbitals often changes a share by 10 to 60% of itself, and typically moves a centre by 0.1 eV, or by 0.3 for an early metal's d and 0.7 for a metal's p."}, "notes": ["Our DFT code projects the states on free atoms' orbitals, made orthogonal by Löwdin's method, and our own script averages over energy, so counts and shares are approximate.", "A shell's centre is the mean energy of the middle 80% of its filled states, over all its element's atoms, and its marks are the means around their 10% and 90% points. Its count includes its share of the bonds, so a formally empty shell has one too.", "What a shell has below the lowest energy that is counted, as in the 2s bands of N, O and F, is left out, so its count can be short.", "Energies are from the valence-band top, and states are counted down to −12 eV. A shell may have gaps between its marks, so its centre is a mean and needn't be a level. Weight in a distant band can pull a mark far out, and the centre too.", "The shares of the highest filled and the lowest empty state are means over any states that are degenerate with them. Those within 0.3 eV can differ, since a flatter band nearby can outweigh that state.", "The rest of the states lies in shells that aren't named, such as most elements' outer s, or in no orbital, as between the atoms. Most metals' empty p shells aren't projected on, so their neighbours' counts and shares take in part of that weight.", "The empty d shell of Ca is projected on for the shares, and not for the counts.", "The d shells of Ca and La are wide enough to take in part of the neighbours' states, so their weight in the filled states can be too high.", "The f shell of La is empty in the free atom, so its count is mixed in from other states, and its weight in the filled states depends much on the projection.", "r²SCAN puts the empty f levels of La too low, so their share of the lowest empty states can be too high.", "The remaining notes are on the crystal's structure and ground state.", "The gap of a halide in r²SCAN is typically 25 to 35% too narrow, by our tests."], "structure": {"cell": {"a": 4.362, "b": 15.895, "c": 5.716, "beta": 93.58}, "sites": [["Ca", "4e", 0, 0.1854, 0.25], ["La", "4e", 0, 0.4209, 0.25], ["F", "4e", 0, 0.8647, 0.25], ["F", "8f", -0.0005, 0.3005, -0.0089], ["F", "8f", 0.2482, 0.4507, 0.624]], "relaxed_in": "r²SCAN", "starting_structure": "a guess, made by putting other elements into a structure that a learned potential had relaxed, and scaling its cell"}, "values": {"filled_shells": {"La 5d": {"electrons_per_atom": 0.9, "centre_eV": -2.05, "lower_mark_eV": -2.6, "upper_mark_eV": -1.0}, "La 4f": {"electrons_per_atom": 0.2, "centre_eV": -1.25, "lower_mark_eV": -2.2, "upper_mark_eV": -0.4}, "F 2p": {"electrons_per_atom": 5.6, "centre_eV": -1.23, "lower_mark_eV": -2.4, "upper_mark_eV": -0.3}}, "shares_within_0.3_eV_of_the_valence_band_top_percent": {"F 2p": 96, "the rest": 2}, "shares_within_0.3_eV_of_the_conduction_band_bottom_percent": {"La 4f": 94, "La 5d": 3, "F 2p": 1, "Ca 3d": 1, "the rest": 1}, "shares_of_the_highest_filled_state_percent": {"F 2p": 94, "the rest": 5}, "shares_of_the_lowest_empty_state_percent": {"La 4f": 91, "La 5d": 6, "F 2p": 1, "Ca 3d": 1, "the rest": 1}}, "ground_state": {"method": "r²SCAN", "program": "our DFT code", "energy_above_hull_meV_per_atom": 142, "magnetic_order": "none"}, "run_times": {"this_property": ["Our DFT code, r²SCAN single point with density of states, 2 runs (14 atoms, 180 k-points, 1,690-point k-mesh for the density of states): 35 s each on 16 vCPUs (AMD EPYC).", "Of these, the runs added for the analysis of the shells (methods run: r²SCAN) used 9.3 vCPU-minutes.", "Of these, the runs added for the analysis of the band edges (methods run: r²SCAN) used 9.3 vCPU-minutes.", "A calculation may also rest on runs that weren't added for it."]}}